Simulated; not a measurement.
{"film": "amorphous In–Ga oxide (In:Ga = 2:1)", "defect": "one added F", "series": "Added F atoms in amorphous In–Ga oxide (In:Ga = 2:1), from site to site", "method": "Plane-wave PAW DFT in our DFT code, at the one k-point (¼, ¼, ¼) and at the film's own fixed lattice. r²SCAN found the structures, with the middle of a smooth cutoff at 330 eV in the searches and then at 540 eV. HSE06, DD-PBE0 and HISS are single points at those structures, at 510 eV. DD-PBE0 has 1/ε∞ = 0.259 of exact exchange, by the film's calculated ε∞, and HISS is a double range-separated hybrid. An even number of electrons was relaxed without spin, and then tested for a lower magnetic state in r²SCAN, but not in the hybrids. \"HSE06, relaxed\" is no single point, but has each structure converged again in HSE06. At each charge DFT relaxed starting structures about the site. Where a first round of those gave a form of the wanted sort, with an even number of electrons, a learned potential proposed more. The lowest form of that sort was taken, which needn't be the lowest in the cell. Where hops were searched, it then settled, step by step, into any lower minimum that it reaches with its charge kept, either over less than 0.2 eV or, if that minimum is no hop away, by a way no higher than its lowest hop. The film wasn't annealed about it. Only the ion F⁻ was searched, between the film's atoms or in the place of an O that it pushes out. The first starts lay within about 3.5 Å of the chosen O, and were followed wherever they relaxed to. A hop moves the defect by over 1.5 Å, or changes which anions are bonded to each other. It keeps its charge all the way, and in r²SCAN has a barrier back of at least 0.15 eV. Ways on which the charge leaves for a band weren't aimed at, and don't count. A move of under 2.5 Å counts only if the ion both loses a metal and gains one. Changing places with an O was hardly searched. A hop may only cross the void that it's in, and leaving that can take several times as much, so the lowest doesn't show how mobile it is. A hop's barrier is r²SCAN's highest saddle over the start, with no zero-point energy or correction for images. Where it has several, those within 0.1 eV of that one were tested too, and some lower ones, as where its prefactor is large. Its rate adds the waiting time over any of them that lengthens the wait by a quarter or more in some method. An untested one may still be the slowest. A rate is along that one way, and counts no time in any minimum but the start. A hop's end may fall further. A single hop may be undone, so these aren't the activation energies of diffusion. Climbing-image nudged elastic bands (NEBs) ran towards the likeliest neighbouring minima. A saddle was sought at each hump, and any that converged was relaxed down both sides, until saddles, or NEBs with no hump, joined the two ends, or a few rounds had run. The lowest hops found are given, with each sort of end in turn. Rates are from harmonic transition-state theory with quantum modes and no thermal expansion, times Skodje and Truhlar's tunnelling factor for a parabolic barrier. A prefactor is one saddle's rate divided by exp(−barrier/kT), so it includes the zero-point energy, which the barrier leaves out. Every method's rate has r²SCAN's prefactor, in which any other mode within 15 cm⁻¹ of zero counts as 15. The modes are the whole cell's, at the lower cutoff. Structures and charges are r²SCAN's. A way that was still unjoined after a few rounds of NEBs was dropped, unless those put it under every joined hop, in which case more were run. In, Ga and Zn count as bonded to O, F or N within 2.65, 2.35 and 2.5 Å, and to Cl within 0.35 more. Two anions are bonded within 2.1 Å, or 2.3 with Cl. A metal's count of O leaves out an added O₂. Its bond to O is broken or made if it passes that length by 0.15 Å on both sides.", "film's_making": "The film is modelled by 8 cubic, periodic and stoichiometric cells of 180 atoms, with no surface and no hydrogen of their own. A learned potential cooled each from a melt, at 10 K/ps from 1,900 to 700 K, at no pressure. r²SCAN relaxed the cells to zero pressure, though a cube keeps a shear stress of about 1 GPa, and aged them: it put a vacancy (neutral, and +2) or a proton at each O, or a hydride beside each metal atom, relaxed, undid that and relaxed again, and kept any form that was over 0.04 eV lower with no O–O or metal–metal bond. A wider search can still find lower ones. A sputtered or ALD film isn't made so, and its structure may differ.", "known_errors": "At 14 sites of seven such defects in two compositions, r²SCAN's search was repeated with about twice the starts and paths. Two, of F and Cl in an O's place, found lower starts and hadn't ended. Of the others' 14 lowest barriers, eight stayed within 0.05 eV, and six fell, by 3 to 23%, so a lower hop is often missed. Converged again in cells four times as large, in r²SCAN at the lower cutoff, 13 barriers moved by 0.06 eV (root mean square; 4% of their mean), and one of them by about 20%. Another, which moves 26 atoms, didn't converge there. At the same structures, 94 r²SCAN barriers, none of them O₂'s, differed in VASP by 0.05 eV (root mean square; 4% of their mean), and the oxide ion's by 9%. Against the RPA at the same structures, 131 barriers of F, Cl, N₂ and the oxide ion differed by 8% in r²SCAN, 4% in HSE06, 5% in DD-PBE0 and 14% in HISS (root mean squares, over their mean of 1.3 eV). These defects' prefactors weren't tested, and nor was the harmonic approximation.", "lab_check": "We know of no measured barrier or rate that is surely this defect's, so these values are unchecked.", "cell": {"atoms": "In48 Ga24 O108", "side_Å": 13.15, "film's_density_g/cm³": 6.44}, "site": "cell 2, site 149, an O that was chosen at random, apart from its cell's others", "charges": [{"charge": "−1", "start": {"it_is": "a fluoride ion", "its_anions": [{"atom": "F", "its_metals_(and_how_many_O_each_has)": "In at 2.12 Å (5 O), In at 2.29 Å (5 O), In at 2.38 Å (6 O)", "Bader_charge_e": -0.81}]}, "search": "21 relaxations at neighbouring places, 35 NEBs and 28 saddles, some of which may be the same", "hops": [{"hop": "F moves to another place", "its_move_Å": 3.04, "its_metals": {"kept": "none", "lost": "In3", "gained": "In3Ga"}, "saddles_on_the_way": 2, "film's_change": {"furthest_move": "F by 3.04 Å", "move_over_0.5_Å": "1 F, 1 O and 1 In", "bonds_broken": "2 In–O", "bonds_made": "4 In–O"}, "saddle": {"its_unstable_mode_moves_most": "F", "its_anions": [{"atom": "F", "its_metals_(and_how_many_O_each_has)": "In at 2.10 Å (5 O), In at 2.14 Å (6 O)", "Bader_charge_e": -0.8}], "atoms_within_3.5_Å_of_the_moving_F_xyz": "F 0.00 0.00 0.00; In 0.66 -1.97 0.33; In 0.58 1.85 0.90; O -1.04 2.19 -0.41; O -1.29 -1.97 -0.73; O 2.45 0.58 0.33; O 2.01 -1.64 -1.20; O -0.01 0.91 2.74; In 2.15 1.04 -1.73; Ga -2.68 -1.32 0.38; O -0.07 -2.11 2.30; In -2.23 1.29 -1.77; O 1.55 3.00 -0.67; O -2.92 -0.26 1.89", "imaginary_wavenumber_cm⁻¹": 84}, "end": {"it_is": "a fluoride ion", "its_anions": [{"atom": "F", "its_metals_(and_how_many_O_each_has)": "Ga at 1.95 Å (4 O), In at 2.44 Å (5 O), In at 2.52 Å (6 O), In at 2.64 Å (5 O)", "Bader_charge_e": -0.81}]}, "end_over_the_start_eV": {"r²SCAN": 0.27, "HSE06": 0.25, "DD-PBE0": 0.25, "HISS": 0.27, "HSE06, relaxed": 0.21}, "barrier_eV": {"r²SCAN": 0.99, "HSE06": 0.81, "DD-PBE0": 0.81, "HISS": 0.65, "HSE06, relaxed": 0.78}, "barrier's_range_across_methods": {"eV": 0.35, "percent_of_their_mean": 43}, "zero-point_change_eV": 0.05, "rates": {"100 °C": {"prefactor_THz": 2.0, "log10_of_the_rate_per_second": {"r²SCAN": -1.1, "HSE06": 1.3, "DD-PBE0": 1.4, "HISS": 3.6, "HSE06, relaxed": 1.7}, "range_in_decades": 4.7}, "250 °C": {"prefactor_THz": 2.6, "log10_of_the_rate_per_second": {"r²SCAN": 2.8, "HSE06": 4.6, "DD-PBE0": 4.6, "HISS": 6.2, "HSE06, relaxed": 4.9}, "range_in_decades": 3.4}, "400 °C": {"prefactor_THz": 2.9, "log10_of_the_rate_per_second": {"r²SCAN": 5.0, "HSE06": 6.4, "DD-PBE0": 6.4, "HISS": 7.6, "HSE06, relaxed": 6.6}, "range_in_decades": 2.6}}}], "barriers_of_the_other_hops_that_were_found,_in_r²SCAN_at_the_lower_cutoff_eV": [1.84, 1.95]}], "note_on_the_runs": "A run of rough relaxations has up to four, with the time of all and the steps of the longest.", "run_times": ["rough r²SCAN relaxations of a search, in our DFT code, 6 runs (181 atoms): 169 to 1,784 s each on 4 vCPUs (AMD EPYC, Intel Xeon).", "rough r²SCAN bands, with their saddles and descents, in our DFT code, 35 runs (181 atoms): 235 to 6,452 s each on 4 vCPUs (AMD EPYC, Intel Xeon).", "r²SCAN saddle search and single point, in our DFT code (181 atoms): 213 s on 8 vCPUs (AMD EPYC).", "single points in HSE06, DD-PBE0, HISS, with the search for lower states, in our DFT code, 3 runs (181 atoms): 41 to 43 s each on one H100.", "HSE06 saddle search and single point, in our DFT code (181 atoms): 39 s on one H100.", "r²SCAN relaxation and single point, in our DFT code, 2 runs (181 atoms): 191 to 200 s each on 8 vCPUs (AMD EPYC).", "HSE06 relaxation and single point, in our DFT code, 2 runs (181 atoms): 23 to 26 s each on one H100.", "the whole cell's rough r²SCAN force constants, by finite differences, in our DFT code, 4 runs (181 atoms): 230 to 249 s each on one H100.", "single points in r²SCAN, HSE06, DD-PBE0, HISS, with the search for lower states, in our DFT code, 2 runs (181 atoms): 43 to 63 s each on one H100."]}